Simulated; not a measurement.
{"formula": "BaB2S6", "space_group": "Cmce", "property": "elastic stiffness", "method": {"name": "r²SCAN, from the stresses under strains of about 1% with the atoms relaxed, at 0 K", "program": "dft", "known_error": "In our tests of r²SCAN on semiconductors and insulators without moments, the bulk modulus was typically 6% from the measured one (167 crystals), and the shear modulus 4%, mostly too high (57)."}, "notes": ["The constants are the independent ones, in Voigt's notation, with x along a and y in the plane of a and b.", "The first three moduli are a polycrystal's, as Hill's means of Reuss's and Voigt's bounds, and they give the sound speeds and the Debye temperature. The hydrostatic bulk modulus is a single crystal's, in the limit of zero pressure. The minimum conductivity is Cahill's estimate of what vibrations alone would carry in the same solid fully disordered, at high temperature, and isn't the crystal's.", "An elastically stable crystal can still have unstable vibrations.", "The remaining notes are on the crystal's structure and ground state.", "The gap in r²SCAN is typically 20 to 30% too narrow, by our tests."], "caution": "Some of these results are doubtful; see the notes after them.", "values": {"bulk_modulus_GPa": 32.2, "shear_modulus_GPa": 16.3, "young_modulus_GPa": 41.9, "poisson_ratio": 0.28, "elastically_stable": true, "elastic_constants_GPa": {"C11": 82.4, "C12": 47.7, "C13": 7.2, "C22": 91.7, "C23": 8.5, "C33": 36.3, "C44": 4.5, "C55": 7.6, "C66": 49.3}, "density_g_per_cm3": 3.01, "hydrostatic_bulk_modulus_GPa": 27.0, "bulk_modulus_bounds_GPa": [27.0, 37.5], "shear_modulus_bounds_GPa": [10.6, 22.1], "universal_anisotropy_index": 5.8, "bulk_over_shear_modulus": 1.98, "young_moduli_along_x_y_z_GPa": [57.4, 63.6, 35.4], "linear_compressibilities_along_x_y_z_per_TPa": [7.13, 4.88, 25.0], "longitudinal_sound_speed_km_per_s": 4.23, "transverse_sound_speed_km_per_s": 2.33, "mean_sound_speed_km_per_s": 2.59, "debye_temperature_K": 278, "minimum_lattice_thermal_conductivity_W_per_m_K": 0.64}, "structure": {"cell": {"a": 10.687, "b": 7.316, "c": 9.906}, "sites": [["Ba", "4a", 0, 0, 0], ["B", "8d", 0.3857, 0, 0], ["S", "8f", 0, 0.091, 0.3649], ["S", "16g", 0.2115, 0.1872, 0.5855]], "relaxed_in": "r²SCAN", "starting_structure": "a guess, made by putting other elements into another crystal's structure, and relaxing or resizing it with learned potentials"}, "ground_state": {"method": "r²SCAN", "program": "dft", "energy_above_hull_meV_per_atom": 0, "magnetic_order": "none"}, "notes_on_the_results": {"notes": ["The crystal is so anisotropic that its polycrystal's moduli are only a rough guide."]}, "run_times": {"this_property": ["r²SCAN relaxation in a fixed cell for the elastic constants, 7 runs (18 atoms, 48 k-points): from 7 s (1 step) to 17 s (5 steps) on 16 vCPUs (AMD EPYC), summing to 94 s."]}}